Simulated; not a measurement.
{"title": "Bi dissolved in tetragonal W₂N", "series": ["Bi in conducting nitrides, on a metal's site", "Bi in conducting nitrides, on a non-metal's site", "Guests in tetragonal W₂N, on the N site", "Guests in tetragonal W₂N, on the W site"], "method": "Plane-wave PAW DFT in our DFT code, in a neutral periodic cell of the ideal crystal, of fixed size, at 0 K, with no zero-point energy or spin–orbit coupling. The learned potentials PET-MAD-S 1.6 and PET-OMat-S 1.0 proposed starting structures, and give none of the values. r²SCAN relaxed them with quicker settings: a 2×2×2 k-mesh, a smearing of 0.2 eV, coarser grids, larger cores for a host's late metals, and plane waves that fade out around 390 eV. r²SCAN's energies are single points at those structures, on a 6×6×6 mesh (interpolated from a coarser one) with that cutoff at 510 eV and a search for lower electronic and magnetic states, and are extrapolated from a smearing of 0.1 eV to none. PBEsol, RPBE and optB86b-vdW gave single points on the coarse mesh, with spin only where r²SCAN has moments and with those structures stretched to each one's own lattice, and take r²SCAN's correction for the mesh.", "definitions": "A solution energy is that of putting one guest atom in the crystal, and is positive where that costs energy. The guest comes from rhombohedral Bi. A removed host atom joins its own pure element (body-centred cubic W; N₂ gas), so energies for different sites aren't for one equilibrium. A relaxation volume is by how much the defect would swell the crystal at a fixed shape (which the bulk modulus also assumes), from the cell's pressure. The strain energy is roughly what that swelling would take off the solution energy, and hasn't been taken off.", "known_errors": "These solution energies haven't been checked against measurements. In tests, a final mesh 1.6 times as dense moved 9 solution energies by 0.03 eV on average (0.9% of their size, and 0.06 eV at most). Cells of twice the size moved 15 solution energies by 0.05 eV on average (1.4% of their size, and 0.19 eV at most). VASP in our DFT code's place moved 9 solution energies by 0.01 eV on average (0.3% of their size, and 0.03 eV at most).", "host": {"name": "tetragonal W₂N", "structure": "β-Mo₂N type, which is rock salt with ordered vacancies on half the nitrogen sites", "space_group": "I4_1/amd (141)", "r²SCAN lattice constants, Å": [4.288, 4.288, 7.86], "r²SCAN bulk modulus, GPa": 364, "supercell": "96 sites, at least 11.63 Å from their images", "formation energy, eV per atom": {"r²SCAN": -0.11, "PBEsol": -0.22, "RPBE": 0.06, "optB86b-vdW": -0.2}, "r²SCAN mean Bader charges, e": {"W": 0.84, "N": -1.68}}, "sites": {"on the W site": {"solution energy, eV": {"against pure W": {"r²SCAN": 4.16, "PBEsol": 3.87, "RPBE": 3.77, "optB86b-vdW": 3.85}}, "agreement": "r²SCAN, PBEsol, RPBE and optB86b-vdW put it from 3.77 to 4.16 eV, a spread of 9% of r²SCAN's value.", "in r²SCAN": {"guest's nearest atoms' distances, Å": {"N": [2.39, 2.39, 2.67], "W": [2.79, 2.79, 2.86, 2.86]}, "guest's Bader charge, e": 0.44, "guest's Bader volume, Å³": 17.9, "guest's moment, μB": 0.0, "relaxation volume, Å³": 11.6, "those distances in the perfect crystal, Å": {"N": [2.11, 2.15, 2.15], "W": [2.72, 2.72]}, "guest's distance from the site, Å": 0.36, "largest move of a host atom, Å": 0.27, "strain energy of the fixed cell, eV": 0.13, "atoms around the guest (x y z from it, Å)": "N 0.00 -2.33 -0.52; N 0.00 2.33 -0.52; N 0.00 0.00 -2.67; W -2.38 0.00 1.46; W 2.38 0.00 1.46; W 0.00 2.33 1.65; W 0.00 -2.33 1.65; W 2.09 0.00 -2.32; W -2.09 0.00 -2.32; W 2.15 -2.27 -0.69; W -2.15 -2.28 -0.69; W -2.15 2.28 -0.69; W 2.15 2.28 -0.69; W 0.00 0.00 3.27; N -2.13 -2.13 1.43; N 2.13 -2.13 1.43; N -2.13 2.13 1.43; N 2.13 2.13 1.43; W 0.00 2.12 -2.62; W 0.00 -2.12 -2.62"}}, "on the N site": {"solution energy, eV": {"against pure N": {"r²SCAN": 12.3, "PBEsol": 12.02, "RPBE": 11.04, "optB86b-vdW": 11.88}}, "agreement": "r²SCAN, PBEsol, RPBE and optB86b-vdW put it from 11.04 to 12.30 eV, a spread of 10% of r²SCAN's value.", "in r²SCAN": {"guest's nearest atoms' distances, Å": {"W": [2.47, 2.47, 2.55, 2.55, 2.57, 2.57], "N": [2.86, 2.86, 3.07, 3.07]}, "guest's Bader charge, e": -0.56, "guest's Bader volume, Å³": 18.2, "guest's moment, μB": 0.0, "relaxation volume, Å³": 28.5, "those distances in the perfect crystal, Å": {"W": [2.11, 2.11, 2.15, 2.15, 2.15, 2.15]}, "guest's distance from the site, Å": 0.29, "largest move of a host atom, Å": 0.61, "strain energy of the fixed cell, eV": 0.8, "atoms around the guest (x y z from it, Å)": "W 0.48 -2.42 0.11; W -2.42 0.48 -0.11; W 0.21 0.29 -2.53; W 0.29 0.21 2.53; W 0.17 2.57 -0.05; W 2.57 0.17 0.05; N 0.20 -1.87 2.15; N -1.88 0.20 -2.15; N 2.27 0.17 -2.06; N 0.17 2.27 2.06; W -1.93 -1.89 -1.77; W -1.89 -1.93 1.77"}}}, "notes_on_the_results": {"doubts": ["In r²SCAN this ideal crystal would gain by forming vacancies at any chemical potentials, so a real one probably differs from it, and nothing is given for an equilibrium."]}, "run_times": ["r²SCAN relaxation of the perfect supercell, in our DFT code (96 atoms): 58 s on 16 vCPUs (AMD EPYC).", "r²SCAN single points at the full cutoff, on the fine mesh with a search for lower electronic states, and on the coarse mesh, in our DFT code (96 atoms): 834 s on 16 vCPUs (AMD EPYC).", "single points in PBEsol, RPBE, optB86b-vdW, in our DFT code (96 atoms): 110 s on 8 vCPUs (AMD EPYC).", "relaxations of a reference crystal or molecule in each functional, in our DFT code, 8 runs (1 to 6 atoms): 8 to 62 s each on 8 vCPUs (AMD EPYC).", "a search for single sites' forms with the learned potential PET-MAD-S 1.6, which only proposes structures, 2 runs (96 atoms): 130 to 151 s each on 4 vCPUs (AMD EPYC).", "r²SCAN relaxations of one site, in our DFT code, 2 runs (96 atoms): 77 to 379 s each on 8 vCPUs (AMD EPYC 9755).", "r²SCAN single points at the full cutoff, on the fine mesh with a search for lower electronic states, and on the coarse mesh, in our DFT code, 2 runs (96 atoms): 45 s each on one H100.", "single points in PBEsol, RPBE, optB86b-vdW, in our DFT code, 2 runs (96 atoms): 11 s each on one H100."]}